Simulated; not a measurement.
{"reaction": "SiH(N(CH3)2)3 + N2H4 → SiH(N(CH3)2)2(NHNH2) + HN(CH3)2", "what": "Protolysis in the gas: the NH2NH of N2H4 takes the place of N(CH3)2 on Si, and that leaves with its H.", "about": "One reaction of two uncharged molecules in the gas. The first is a precursor for atomic layer or chemical vapour deposition, a fragment of one or the product of its earlier exchanges, and the other a co-reactant, etchant, by-product or radical that it may meet. Such reactions run where doses overlap, and are only analogues of those on a surface. The reaction was listed by rule, so the same pair may react faster in another way, and its molecules may never have been made. Each is taken as a monomer, though some, such as BH3 and many of Al's, dimerise. Formulas show which atoms are joined, and no multiple bonds.", "method": {"program": "PySCF 2.15.1, in Gaussian basis sets with density fitting. Elements beyond Kr have scalar-relativistic core potentials, and lighter ones no relativity.", "search": "The learned potential OrbMol-v2 searched each molecule's shapes, conformers and spins. It sought the path from random guesses with the bonds half made, and by drawing the free molecules together, and followed each saddle down on both sides. Isomers of one complex are taken to interconvert freely.", "structures": "The lowest few forms of each molecule and the lowest path's saddles were relaxed in ωB97X-D3(BJ), in def2-TZVP with def2-SVP on C and H. So were that path's intermediates, and the reactants' complex and the deepest one where the potential binds them by over 34 kJ/mol, in one whole spin. That functional also gave the harmonic vibrations (by finite differences), the dipoles, the Mayer bond orders and the Hirshfeld charges, whose free atoms are spherical, spin-restricted Hartree–Fock ones.", "energies": "Single points on those structures in def2-TZVPD, with no counterpoise correction. ωB97M-V is the main method, and each molecule has the spin that is lowest in it. Open shells are unrestricted, and so is a singlet saddle, pair's complex or molecule with a partly filled d shell, where ωB97X-D3(BJ) finds that lower. Those states were tested for stability only in that functional, from which the others start. The d⁰ molecules of Cr, Ru and Os were tested too, unless a doubt says otherwise, but are taken as open shells only where all four functionals prefer that by 8 kJ/mol or more, since exact exchange favours it. Other singlet molecules are restricted and untested. r²SCAN has no exact exchange, and usually puts barriers too low. Spin–orbit coupling is left out, but for the levels of free O, OH and halogen atoms, which are from separate first-order PBE0 runs in our DFT code.", "thermal_terms": "Ideal gases at 1 bar, of rigid rotors with unscaled harmonic vibrations, each in one conformer. The entropy of modes under about 100 cm⁻¹ is damped by Grimme's formula. All the methods share these terms.", "rates": "Transition-state theory from the free reactants over each saddle, with Eckart's tunnelling. That is in series with their meeting, as hard spheres 5 Å across, and with the products' parting, by detailed balance with such a meeting (or for a single product, with its falling apart at kT/h). They're forward rates, in the limit of high pressure, with any complex in a steady state. An error of 10 kJ/mol changes one eightfold at 300 °C. The shared entropies' error can be tenfold too, and isn't in the spread."}, "known_errors": ["Against measurements on small molecules, ωB97M-V missed three of our five marks. Its reaction enthalpies are off by 7 kJ/mol on average (8%) in 27 cases with no transition metal, which passed, and by 20 (24%) in 14 with one, which missed. Its 16 rates of abstraction are off threefold on average, which passed. Its 12 other rates are off twentyfold, and their changes between like cases by 106%, which missed. The worst are its only two of transition metals: Ti(NMe2)4 with NH3 is ten million times too slow, for no known reason, and Fe(CO)4 with H2, which changes spin, 20,000 times too fast. Its 20 activation energies are off by 7 kJ/mol (42%), which missed. In that order CCSD(T), which lacks that Ti case, is off by 6%, 16%, elevenfold, eightfold and 21%. Four more cases have no calculated rate. Nearly all the rates are of silanes and germanes, and none is of Mo, W, Ru, Rh or Ir, nor of an exchange between centres, a silylation, an addition to an oxo or a transfer of O.", "In 47 random cases with a rate, most of them small, a separate search from other random starts gave one over ten times higher in 1 (2%), by 300,000 times, and over ten times lower in 2.", "DFT refines only the potential's lowest saddle for a stage, unless that fails. "], "molecules": {"SiH(N(CH3)2)3": {"spin": "singlet", "reacting_bonds": ["Si–N 1.72 Å, order 1.14"], "charges_e": ["Si +0.41"], "dipole_D": 1.03, "symmetry_number": 3}, "N2H4": {"spin": "singlet", "reacting_bonds": ["H–N 1.02 Å, order 0.99"], "dipole_D": 2.04, "symmetry_number": 2}, "SiH(N(CH3)2)2(NHNH2)": {"spin": "singlet", "reacting_bonds": ["Si–N 1.72 Å, order 1.17; summed over that group's 2 donor atoms, 1.25"], "charges_e": ["Si +0.42"], "dipole_D": 1.36, "symmetry_number": 1}, "HN(CH3)2": {"spin": "singlet", "reacting_bonds": ["H–N 1.01 Å, order 0.98"], "dipole_D": 1.07, "symmetry_number": 1}}, "reaction_enthalpy_at_298_K_kJ_mol": {"ωB97M-V": 3.1, "PW6B95-D3(BJ)": -0.1, "PBE0-D3(BJ)": 2.5, "r²SCAN-D4": 0.8, "range": "3.2 kJ/mol, of values near zero", "signs": "too near zero to tell"}, "of_which_zero_point_kJ_mol": 1.4, "reaction_entropy_at_298_K_J_mol_K": 16.0, "ωB97M-V_reaction_free_energy_at_1_bar_kJ_mol": {"100 °C": -3.0, "200 °C": -4.9, "300 °C": -6.8, "400 °C": -8.8}, "paths": [{"whole_spin": "singlet", "tries": 224, "path": "The lowest found. A lower one may exist.", "stages": [{"saddle_between": "the reactants' complex and the products' complex, by descents on the potential, whose saddle is like this one", "imaginary_mode_cm-1": "1309i", "enthalpy_over_the_free_reactants_at_298_K_kJ_mol": {"ωB97M-V": 104.3, "PW6B95-D3(BJ)": 102.5, "PBE0-D3(BJ)": 93.8, "r²SCAN-D4": 88.9, "range": "15.4 kJ/mol, 16% of their mean size", "signs": "agree"}, "of_which_zero_point_kJ_mol": 0.9, "entropy_at_298_K_J_mol_K": -187.6, "parting": ["Si–N 1.94 Å, order 0.72", "H–N 1.32 Å, order 0.44"], "forming": ["Si–N 2.01 Å, order 0.72; summed over that group's 2 donor atoms, 0.75", "H–N 1.25 Å, order 0.50"], "charge_on_the_first_reactants_atoms_e": 0.0, "structure_Å": "C 0.00 0.00 0.00; H 0.23 1.08 -0.03; H 0.24 -0.37 1.01; H 0.68 -0.50 -0.71; N -1.39 -0.26 -0.33; C -1.71 0.22 -1.67; H -1.09 -0.30 -2.42; H -1.53 1.30 -1.78; H -2.76 0.02 -1.91; Si -2.62 -0.23 0.91; H -3.66 0.53 0.10; N -2.59 0.86 2.26; C -1.55 1.00 3.26; H -1.89 0.68 4.27; H -1.23 2.05 3.35; H -0.66 0.42 3.00; C -3.63 1.86 2.44; H -3.21 2.89 2.41; H -4.38 1.78 1.64; H -4.14 1.74 3.41; N -3.90 -1.68 1.08; C -5.13 -1.26 1.74; H -4.90 -0.84 2.73; H -5.81 -2.11 1.87; H -5.65 -0.48 1.14; C -4.15 -2.35 -0.19; H -3.20 -2.69 -0.63; H -4.80 -3.23 -0.05; H -4.64 -1.67 -0.90; N -1.69 -1.68 1.95; H -2.95 -2.05 1.80; H -1.27 -1.46 2.85; N -0.85 -2.63 1.29; H -0.75 -2.32 0.33; H -1.33 -3.52 1.26"}]}], "rates": {"°C": [100, 200, 300, 400], "log10_rate_constant_cm3_per_molecule_and_s": {"ωB97M-V": [-30.2, -27.2, -25.1, -23.6], "PW6B95-D3(BJ)": [-30.0, -27.0, -24.9, -23.4], "PBE0-D3(BJ)": [-28.8, -26.0, -24.1, -22.8], "r²SCAN-D4": [-28.1, -25.5, -23.7, -22.4], "range": [2.1, 1.7, 1.4, 1.2]}, "ωB97M-V_log10_chance_per_collision": [-20.9, -17.9, -15.8, -14.3], "ωB97M-V_limited_at_300_°C_by": "a saddle", "ωB97M-V_tunnelling_factor_at_the_highest_saddle": [3.7, 2.1, 1.6, 1.4]}, "run_times": ["search over shapes, conformers and spins, with the learned potential OrbMol-v2, 2 runs (25 to 29 atoms): 83 to 96 s each on 16 vCPUs (AMD EPYC).", "ωB97X-D3(BJ) relaxations and vibrations, and single points in four functionals, in PySCF (29 atoms): 1,733 s on 16 vCPUs (AMD EPYC).", "search over shapes, conformers and spins, with the learned potential OrbMol-v2, 2 runs (6 to 10 atoms): 16 to 25 s each on 4 vCPUs (AMD EPYC).", "ωB97X-D3(BJ) relaxations and vibrations, and single points in four functionals, in PySCF, 2 runs (6 to 10 atoms): 35 to 95 s each on 4 vCPUs (AMD EPYC).", "ωB97X-D3(BJ) relaxations and vibrations, and single points in four functionals, in PySCF (25 atoms): 2,112 s on 8 vCPUs (Intel Xeon).", "search for a reaction's path, with the learned potential OrbMol-v2, 2 runs (35 atoms): 1,780 to 1,905 s each on 16 vCPUs (AMD EPYC).", "ωB97X-D3(BJ) saddle search and vibrations, and single points in four functionals, in PySCF (35 atoms): 4,282 s on 16 vCPUs (AMD EPYC)."]}